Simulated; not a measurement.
{"formula": "Fr2RaNb2O7", "space_group": "C2/m", "property": "elastic stiffness", "method": {"name": "r²SCAN, from the stresses under strains of about 1% with the atoms relaxed, at 0 K", "program": "dft", "known_error": "In our tests of r²SCAN on semiconductors and insulators without moments, the bulk modulus was typically 6% from the measured one (167 crystals), and the shear modulus 4%, mostly too high (57)."}, "notes": ["The constants are the independent ones, in Voigt's notation, with x along a and y in the plane of a and b.", "The first three moduli are a polycrystal's, as Hill's means of Reuss's and Voigt's bounds, and they give the sound speeds and the Debye temperature. The hydrostatic bulk modulus is a single crystal's, in the limit of zero pressure. The minimum conductivity is Cahill's estimate of what vibrations alone would carry in the same solid fully disordered, at high temperature, and isn't the crystal's.", "An elastically stable crystal can still have unstable vibrations.", "The values leave out spin–orbit coupling.", "The remaining notes are on the crystal's structure and ground state.", "Nearly all the compounds of Fr and Ra from which the hull is built are copies of like elements' compounds, so a missing competing phase is likelier than usual.", "The gap in r²SCAN is typically 20 to 30% too narrow, by our tests."], "caution": "Some of these results are doubtful; see the notes after them.", "values": {"bulk_modulus_GPa": 39.2, "shear_modulus_GPa": 23.4, "young_modulus_GPa": 58.5, "poisson_ratio": 0.25, "elastically_stable": true, "elastic_constants_GPa": {"C11": 122, "C12": -5.4, "C13": 22.7, "C22": 147, "C23": 23.4, "C33": 40.1, "C44": 23.9, "C55": 23.5, "C66": 8.5, "C15": -3.1, "C25": 0.2, "C35": 0.1, "C46": -1.0}, "density_g_per_cm3": 7.55, "hydrostatic_bulk_modulus_GPa": 35.1, "bulk_modulus_bounds_GPa": [35.1, 43.3], "shear_modulus_bounds_GPa": [17.7, 29.0], "universal_anisotropy_index": 3.4, "bulk_over_shear_modulus": 1.68, "young_moduli_along_x_y_z_GPa": [106, 130, 31.8], "linear_compressibilities_along_x_y_z_per_TPa": [4.65, 3.78, 20.1], "longitudinal_sound_speed_km_per_s": 3.05, "transverse_sound_speed_km_per_s": 1.76, "mean_sound_speed_km_per_s": 1.95, "debye_temperature_K": 223, "minimum_lattice_thermal_conductivity_W_per_m_K": 0.54}, "structure": {"cell": {"a": 5.88, "b": 5.856, "c": 12.716, "beta": 103.11}, "sites": [["Fr", "4i", 0.191, 0, 0.377], ["Ra", "2a", 0, 0, 0], ["Nb", "4i", 0.3888, 0, 0.8258], ["O", "2b", 0, 0.5, 0], ["O", "4i", 0.3485, 0, 0.6788], ["O", "8j", 0.178, 0.2454, 0.836]], "relaxed_in": "r²SCAN", "starting_structure": "a guess, made by putting other elements into another crystal's structure, with its cell estimated from like compounds, by learned potentials and a fit to DFT's volumes"}, "ground_state": {"method": "r²SCAN", "program": "dft", "energy_above_hull_meV_per_atom": 13, "magnetic_order": "none"}, "notes_on_the_results": {"notes": ["The crystal is so anisotropic that its polycrystal's shear modulus, and what follows from that, is only a rough guide."]}, "run_times": {"this_property": ["r²SCAN relaxation in a fixed cell for the elastic constants, 9 runs (12 atoms, 98 k-points): from 15 s (1 step) to 50 s (8 steps) on 16 vCPUs, summing to 4.8 min."]}}